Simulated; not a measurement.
{"series": "The size of As on a site of Ga in crystals with a gap, at the charge +2", "what_changes": "the host", "about": "These values are gathered from the members' own records, and the series may have further members that aren't given here. A pair of members is compared in the methods that have both. The methods disagree on it if two put it in opposite orders, each by more than any stated margin, and it's otherwise too close to tell if one is within that margin. Signs are counted likewise. A percentage is null where the mean size is within the margin. Agreement between methods doesn't show that they're right.", "quantities": [{"quantity": "the relaxation volume with the Fermi level tied to the conduction band's edge, in Å³", "methods_and_checks": ["Plane-wave PAW DFT, from supercells' stresses, with each method on its own lattice. Against measurements, and as a share of their mean size, HSE06 missed the volumes of 12 dopants in Si, Ge, GaAs and diamond by 20% on average, the pressure shifts of 16 levels in Si, Ge, GaAs and InP by 19%, and the traceless dipoles of 6 defects in Si and diamond by 26%, with every clear sign right. Most of those levels' shifts are largely the band's own. No other host was checked, and so no oxide or nitride."], "members": [{"member": "In0.5Ga0.5As ordered in (001) planes", "HSE06": 41.8, "DD-r²SCAN": 40.8, "r²SCAN": 40.5}, {"member": "wurtzite GaN", "HSE06": 12.6, "DD-r²SCAN": 12.3, "r²SCAN": 12.4}, {"member": "zinc-blende GaAs", "HSE06": 44.2, "DD-r²SCAN": 43.4, "r²SCAN": 43.1}, {"member": "zinc-blende GaP", "note": "The search met a lower arrangement of the same atoms, as another defect or with the host rebuilt, so this one is only metastable.", "HSE06": -2.3, "DD-r²SCAN": -1.4, "r²SCAN": -1.1}, {"member": "β-Ga2O3", "HSE06": 16.1, "DD-r²SCAN": 15.3, "r²SCAN": 15.4}], "agreement": {"margin": 0.7, "all methods": {"on_each_member's_sign": {"agree": 5, "disagree": 0}, "on_each_pair's_order": {"agree": 10, "disagree": 0}}, "DD-r²SCAN against HSE06": {"on_each_member's_sign": {"agree": 5, "disagree": 0}, "on_each_pair's_order": {"agree": 10, "disagree": 0}, "mean_difference": -0.4, "mean_absolute_difference_as_percent_of_the_mean_size": 3.2, "mean_absolute_difference_in_changes_between_members_as_percent_of_their_mean_size": 3.5}, "r²SCAN against HSE06": {"on_each_member's_sign": {"agree": 5, "disagree": 0}, "on_each_pair's_order": {"agree": 10, "disagree": 0}, "mean_difference": -0.42, "mean_absolute_difference_as_percent_of_the_mean_size": 3.8, "mean_absolute_difference_in_changes_between_members_as_percent_of_their_mean_size": 4.8}}}]}